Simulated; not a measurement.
{"formula": "CuCr4GeS8", "space_group": "F-43m", "property": "plasma frequency and Fermi velocity", "method": {"name": "r²SCAN", "program": "The DFT code and BoltzTraP2 26.3.1", "known_error": "In our tests on 28 metals, its plasma frequencies missed the measured ones by 13% in the median and were mostly too high, most of all in the magnets Fe and FeSn, at 1.7 and 2.6 times the measured."}, "notes": ["BoltzTraP2 interpolated the bands from 45 irreducible k-points. The sums over the Fermi surface are at 300 K, without spin–orbit coupling. The plasma frequency is Drude's, unscreened. All electrons are taken to have one mean free path λ, which isn't calculated. Correlations that make electrons heavier are left out.", "These are the figures of the magnetic order that is given, and can change much with that order.", "The remaining notes are on the crystal's structure and ground state.", "Without a U, r²SCAN can turn an insulating sulfide or selenide with moments into a metal, as r²SCAN did GaV₄S₈ in our tests, though most such metals had no gap in HSE06 either.", "r²SCAN can give a metal moments that are too large, or that the real one lacks, and can choose the wrong order."], "caution": "Some of these results are doubtful; see the notes after them.", "values": {"plasma_frequency_eV": 1.14, "rms_fermi_velocity_1e5_m_per_s": 2.89, "resistivity_times_mean_free_path_1e-16_ohm_m2": 113, "spin_polarisation_of_current_percent": -38}, "structure": {"cell": {"a": 9.994}, "sites": [["Cu", "4a", 0, 0, 0], ["Cr", "16e", 0.6287, 0.6287, 0.6287], ["Ge", "4c", 0.25, 0.25, 0.25], ["S", "16e", 0.387, 0.387, 0.387], ["S", "16e", 0.8669, 0.8669, 0.8669]], "relaxed_in": "r²SCAN", "starting_structure": "a guess, made by putting other elements into another crystal's structure, and relaxing or resizing it with learned potentials"}, "ground_state": {"method": "r²SCAN", "program": "dft", "energy_above_hull_meV_per_atom": 4, "magnetic_order": "ferromagnetic"}, "notes_on_the_results": {"notes": ["The mean plasma frequency is 0.64 eV for the majority spin and 0.95 eV for the minority spin, which add in squares. In these sums the two spins have 0.04 and 0.06 states per eV and atom, with root-mean-square velocities of 2.57 and 3.08 × 10⁵ m/s. With one relaxation time, the current's spin polarisation is 38%, in favour of the minority spin.", "In this method it has few carriers, whose number rests on a slight overlap of the bands, so these figures are only rough."]}, "run_times": {"this_property": ["r²SCAN single point with band energies, 3 runs (14 atoms, 432 k-points, spin-polarised): from 18 s (bands at 20 k-points) to 69 s (bands at 320 k-points) on 16 vCPUs (AMD EPYC), summing to 1.8 min.", "BoltzTraP2, band interpolation and Boltzmann transport, 2 runs (14 atoms): 3 s (6 bands, 20 irreducible k-points) and 3 s (7 bands, 45 irreducible k-points) on 4 vCPUs (Intel Xeon).", "Together these used 29 vCPU-minutes."]}}